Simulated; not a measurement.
{"series": "Single impacts of Ar at 35 eV on bare faces of the class: metal, along the normal, aimed at a point 0.1 Å from the middle of the widest gap between the top atoms", "what_changes": "the material or face, and with it the cell", "about": "These values are gathered from the members' own records, and the series may have further members that aren't given here. A pair of members is compared in the methods that have both. The methods disagree on it if two put it in opposite orders, each by more than any stated margin, and it's otherwise too close to tell if one is within that margin. Signs are counted likewise. A percentage is null where the mean size is within the margin. Agreement between methods doesn't show that they're right.", "quantities": [{"quantity": "the share of its energy that the projectile takes away, in %", "methods_and_checks": ["Each value is from one trajectory of a neutral atom into a slab at rest, by Born–Oppenheimer dynamics in VASP in the functional that is named. In r²SCAN this method passed our check against measured scattering and trapping of noble gases on Pt and W, which doesn't test damage or sputtering. The periodic cells are small, which can change what leaves and the damage. Such cells were tested against much larger ones with Ar, on a learned potential. Where either cell lost an atom off its top, both lost as many in about 70%. The counts of broken bonds differed by 28% of their mean. Bonds are judged by distance."], "members": [{"member": "bare Cu(111)", "note": "In r²SCAN: The Ar is reflected, and keeps 2.39 eV (6.8% of its energy). Nothing else leaves within 537 fs. No bond is left broken or new.", "r²SCAN": 6.8}, {"member": "bare Mo(110)", "note": "In r²SCAN: The Ar is reflected, and keeps 4.32 eV (12.3% of its energy). Nothing else leaves within 432 fs. No bond is left broken or new.", "r²SCAN": 12.3}, {"member": "bare Ru(0001)", "note": "In r²SCAN: The Ar is reflected, and keeps 2.24 eV (6.4% of its energy). Nothing else leaves within 620 fs. No bond is left broken or new.", "r²SCAN": 6.4}, {"member": "bare W(110)", "note": "In r²SCAN: The Ar is reflected, and keeps 6.35 eV (18.1% of its energy). Nothing else leaves within 703 fs. No bond is left broken or new. Its own record lists a doubt.", "r²SCAN": 18.1}]}, {"quantity": "the projectile's greatest depth beneath the host's highest atom, in Å", "methods_and_checks": ["Each value is from one trajectory of a neutral atom into a slab at rest, by Born–Oppenheimer dynamics in VASP in the functional that is named. In r²SCAN this method passed our check against measured scattering and trapping of noble gases on Pt and W, which doesn't test damage or sputtering."], "members": [{"member": "bare Cu(111)", "r²SCAN": 0.87}, {"member": "bare Mo(110)", "r²SCAN": 0.66}, {"member": "bare Ru(0001)", "r²SCAN": 0.25}, {"member": "bare W(110)", "note": "Its own record lists a doubt.", "r²SCAN": 0.51}]}, {"quantity": "the greatest kinetic energy of any of the slab's atoms, in eV", "methods_and_checks": ["Each value is from one trajectory of a neutral atom into a slab at rest, by Born–Oppenheimer dynamics in VASP in the functional that is named. In r²SCAN this method passed our check against measured scattering and trapping of noble gases on Pt and W, which doesn't test damage or sputtering."], "members": [{"member": "bare Cu(111)", "r²SCAN": 6.81}, {"member": "bare Mo(110)", "r²SCAN": 7.18}, {"member": "bare Ru(0001)", "r²SCAN": 6.36}, {"member": "bare W(110)", "note": "Its own record lists a doubt.", "r²SCAN": 6.7}]}, {"quantity": "the potential energy at the step with the greatest force on the projectile, in eV", "methods_and_checks": ["Single points in VASP on structures from one r²SCAN trajectory for each member, counted from the slab at rest and the projectile far away. All the methods share those structures, and what an impact leaves is partly chance, so their agreement doesn't make a jump between members a trend. No such energy has been checked against a measurement."], "members": [{"member": "bare Cu(111)", "r²SCAN": 16.64, "r²SCAN+rVV10": 16.4, "PBEsol": 15.72, "RPBE": 18.02}, {"member": "bare Mo(110)", "r²SCAN": 17.68, "r²SCAN+rVV10": 17.41, "PBEsol": 16.14, "RPBE": 18.75}, {"member": "bare Ru(0001)", "r²SCAN": 18.43, "r²SCAN+rVV10": 18.19, "PBEsol": 17.35, "RPBE": 19.59}, {"member": "bare W(110)", "note": "Its own record lists a doubt.", "r²SCAN": 16.16, "r²SCAN+rVV10": 15.93, "PBEsol": 14.98, "RPBE": 17.09}], "agreement": {"margin": 0.2, "all methods": {"on_each_member's_sign": {"agree": 4, "disagree": 0}, "on_each_pair's_order": {"agree": 6, "disagree": 0}}, "r²SCAN+rVV10 against r²SCAN": {"on_each_member's_sign": {"agree": 4, "disagree": 0}, "on_each_pair's_order": {"agree": 6, "disagree": 0}, "mean_difference": -0.245, "mean_absolute_difference_as_percent_of_the_mean_size": 1.4, "mean_absolute_difference_in_changes_between_members_as_percent_of_their_mean_size": 1.5}, "PBEsol against r²SCAN": {"on_each_member's_sign": {"agree": 4, "disagree": 0}, "on_each_pair's_order": {"agree": 6, "disagree": 0}, "mean_difference": -1.18, "mean_absolute_difference_as_percent_of_the_mean_size": 6.8, "mean_absolute_difference_in_changes_between_members_as_percent_of_their_mean_size": 25.0}, "RPBE against r²SCAN": {"on_each_member's_sign": {"agree": 4, "disagree": 0}, "on_each_pair's_order": {"agree": 6, "disagree": 0}, "mean_difference": 1.13, "mean_absolute_difference_as_percent_of_the_mean_size": 6.6, "mean_absolute_difference_in_changes_between_members_as_percent_of_their_mean_size": 18.3}}}]}